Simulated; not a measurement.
{"formula": "Cs3AtCl2", "space_group": "P-3m1", "property": "effective masses", "method": {"name": "r²SCAN+rVV10 without spin–orbit coupling or phonons, as the bare bands' conductivity masses, averaged over each edge's carriers at 300 K", "program": "The DFT code and BoltzTraP2 26.3.1"}, "notes": ["A carrier's mass is the harmonic mean over directions.", "The distance to the next band is the least at one k-point, among the states within 0.1 eV of the edge.", "Spin–orbit coupling on its heavy atoms can change the masses markedly.", "Spin–orbit coupling splits a degenerate valence top, and can make the holes' density-of-states mass lighter.", "Values are capped at 50 mₑ. A heavier mass is only rough, and the interpolation's noise can make it far too light.", "The remaining notes are on the crystal's structure and ground state.", "Nearly all the compounds of At from which the hull is built are copies of like elements' compounds, so a missing competing phase is likelier than usual.", "Spin–orbit coupling, left out unless a result names it, is strong in At. In our r²SCAN tests it raised four astatides' formation energies by 0.2 eV per At atom, lowered KAtF₄'s by as much, and narrowed the astatides' gaps by up to 0.9 eV.", "The gap in r²SCAN+rVV10 is typically 20 to 30% too narrow, by our tests.", "With spin–orbit coupling a gap in r²SCAN+rVV10 is usually too narrow, so it needn't be nearer the real one than the gap without."], "caution": "Some of these results are doubtful; see the notes after them.", "structure": {"cell": {"a": 5.099, "c": 12.467}, "sites": [["Cs", "1a", 0, 0, 0], ["Cs", "2d", "1/3", "2/3", 0.2999], ["At", "1b", 0, 0, 0.5], ["Cl", "2d", "1/3", "2/3", 0.8503]], "relaxed_in": "r²SCAN+rVV10", "starting_structure": "a guess, made by putting other elements into another crystal's structure, with its cell estimated from like compounds, by learned potentials and a fit to DFT's volumes"}, "values": {"electron_mass_mₑ": 0.38, "electron_masses_by_direction_mₑ": {"in the ab plane": 0.38, "along c": 0.37}, "electron_density_of_states_mass_mₑ": 0.37, "effective_density_of_conduction_states_at_300_K_per_cm3": 5.6e+18, "conduction_bottom_at": "Γ", "distance_to_the_next_conduction_band_eV": 1.26, "hole_mass_mₑ": 3.9, "hole_masses_by_direction_mₑ": {"in the ab plane": 2.6, "along c": "over 50"}, "hole_density_of_states_mass_mₑ": 6.5, "effective_density_of_valence_states_at_300_K_per_cm3": 4.2e+20, "valence_top_at": "Γ", "distance_to_the_next_valence_band_eV": 0.0}, "ground_state": {"method": "r²SCAN+rVV10", "program": "dft", "energy_above_hull_meV_per_atom": 51, "magnetic_order": "none"}, "notes_on_the_results": {"notes": ["Holes, whose edge lies at Γ: 2.59 mₑ in the ab plane and 2800 along c, with a harmonic mean of 3.88. Their density-of-states mass, with all bands and valleys, is 6.52 mₑ. Two bands meet at the edge, to within 5 meV."], "on_the_method": {"known_error": "We have no test on bands as narrow as its holes', whose masses depend strongly on the functional, and whose real carriers often hop as small polarons."}}, "run_times": {"this_property": ["r²SCAN+rVV10 single point with band energies, 2 runs (6 atoms, 50 k-points): 8 s (bands at 31 k-points) and 8 s (bands at 22 k-points) on 4 vCPUs (AMD EPYC).", "r²SCAN+rVV10 single point with band energies, 4 runs (6 atoms, 50 k-points): from 8 s (bands at 90 k-points) to 17 s (bands at 140 k-points) on 16 vCPUs, summing to 49 s.", "BoltzTraP2, band interpolation and Boltzmann transport (6 atoms, 3 bands, 259 irreducible k-points): 10 s on 4 vCPUs (AMD EPYC).", "Together these used 15 vCPU-minutes."]}}